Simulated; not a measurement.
{"material": "F-43m BN(110) on I-42d CuBSe₂(101)", "family": "junctions of semiconductors and insulators", "design": {"substrate": "CuBSe2", "film": "BN F-43m", "fit": 1}, "method": "One abrupt interface between two stoichiometric slabs in vacuum, at 0 K, with the film strained to the substrate. Indices are on the axes of each space group's standard setting. Each crystal was relaxed beforehand in r²SCAN+rVV10 in VASP. The learned potential PET-MAD ranked its faces and endings, and with D3 chose the arrangement, and but for magnetic metals and some other magnets set the film's thinning and inner displacements and each slab's far face, which DFT holds as they are. r²SCAN+rVV10 in our DFT code (PAW, 480 eV, dipole correction) relaxed up to 6 Å on each side of the interface, and the same atoms of each slab alone, for up to three pairs of endings. The values are those of the pair with the highest work of separation less the cost of its two cuts, which is the potential's less what the bare slabs gain in DFT. Band edges are those of the unstrained bulk crystals in HSE06, plus any spin–orbit shift from r²SCAN in VASP, lined up by the atoms' potentials in each slab's middle, and followed to the interface along any field there.", "check_against_measurements": {"summary": "The valence offsets were compared with published measurements on 103 pairs, whatever face was measured, and the conduction offsets on 40, many of them derived from measured gaps. They were 0.91 and 0.93 eV off (root mean square). Half of the valence offsets were within 0.38 eV, but 19 missed by over 1 eV, and the worst by 3.9 eV. Sorted afterwards, those with a face that is said to be made neutral by a partly filled plane, or with a warning of a field, did no better than predicting no change, and those with a gap of over 6 eV were about 1.2 eV off. The work and the dipole are unchecked. About a fifth of the library was added after this comparison: most of its magnets, ordered alloys and semimetals, every crystal of over 24 atoms, and those with Pr, Nd or a noble gas.", "properties": {"valence offset": {"bar": "missed, with a mean error in a change of 0.92 eV, against a bar of 0.35 and 1.76 for predicting no change", "least_change_taken_as_resolved": "0.95 eV"}, "conduction offset": {"bar": "missed, with a mean error in a change of 0.70 eV, against a bar of 0.35 and 1.42 for predicting no change", "least_change_taken_as_resolved": "0.95 eV"}}}, "known_limit": "Our DFT code often warns that a k-mesh, which is shifted off Γ, lacks the crystal's symmetry. For 107 bulk crystals with that warning, the HSE06 gaps were within 0.1 eV of VASP's. Its effect on the slabs is untested.", "warnings": ["Nothing tests how far the two crystals would react in time, or whether this interface could be grown. Other faces, endings or oxygen contents can give very different values."], "substrate": {"formula": "CuBSe2", "space_group": "I-42d", "lattice_lengths_A": [5.273, 5.273, 9.643], "face": "(101)", "cells_in_the_ending": 1, "outer_planes_before_relaxing": "Cu, Se at 0.6 Å, Cu at 1.2 Å, Se at 1.9 Å", "on_the_relaxed_bare_face": "each element's outermost atom lies at a depth of 0.0 Å for Se, 0.3 Å for Cu and 1.9 Å for B", "hse06_gap_eV": 2.34, "r2scan_rvv10_gap_without_spin_orbit_coupling_eV": 1.66, "spin_orbit_coupling_included": true, "bare_ionisation_energy_eV": 5.24, "bare_electron_affinity_eV": 2.9}, "film": {"formula": "BN", "space_group": "F-43m", "lattice_lengths_A": [3.611, 3.611, 3.611], "face": "(110)", "cells_in_the_ending": 1, "outer_planes_before_relaxing": "BN, BN at 1.3 Å, BN at 2.6 Å", "on_the_relaxed_bare_face": "each element's outermost atom lies at a depth of 0.0 Å for N and 0.2 Å for B", "note": "The lattice lengths are the unstrained crystal's, and the bare levels the strained film's.", "hse06_gap_eV": 5.79, "r2scan_rvv10_gap_without_spin_orbit_coupling_eV": 4.96, "spin_orbit_coupling_included": false, "bare_ionisation_energy_eV": 8.05, "bare_electron_affinity_eV": 2.26}, "fit": "6 cells of BN(110) on 2 of CuBSe₂(101), with [1-10] along [010], in 58.0 Å² and 196 atoms; the film is strained by +3.3% and +1.5% in the plane and −0.2% along its normal", "values": {"valence_offset_eV": -2.94, "conduction_offset_eV": 0.51, "work_of_separation_J_per_m2": 0.47, "shortest_distance_across_A": 2.0, "interface_dipole_eV": -0.13, "alignment": "straddling (type I), with the lower conduction edge in CuBSe₂ and the higher valence edge in CuBSe₂"}, "standard_errors": {}, "definitions": {"valence_offset_eV": "The film's valence edge less the substrate's.", "conduction_offset_eV": "The film's conduction edge less the substrate's.", "work_of_separation_J_per_m2": "The energy to part the interface into two relaxed slabs, with the film still strained.", "shortest_distance_across_A": "The shortest distance between an atom of the substrate and one of the film.", "interface_dipole_eV": "How far joining raises the film's levels against the substrate's, from where a common vacuum level puts them."}, "search": ["the learned potential PET-MAD, with D3's dispersion, relaxed 32 placings of 2 pairs of endings, and has a work of separation of 0.62 J/m² for this one", "CuBSe₂ ends, before relaxing and in one cell of its face, in Cu, Se at 0.6 Å, Cu at 1.2 Å, Se at 1.9 Å", "BN ends, before relaxing and in one cell of its face, in BN, BN at 1.3 Å, BN at 2.6 Å"], "other_endings": ["in the same DFT with CuBSe₂ ending in Se, B at 0.4 Å, Se at 0.9 Å, B at 1.5 Å, which ranks 0.21 J/m² behind: valence offset −2.18 eV, conduction offset +1.26 eV, dipole +0.12 eV and work of separation 0.26 J/m², with a bare ionisation energy of 5.74 eV for CuBSe₂ and B–Se nearest across (its joined cell's furthest atom, of B, moved 0.82 Å)"], "bonding": "shortest distance across 2.00 Å (N–Cu, the film's atom first); contacts within 1.17 times their covalent radii and 0.7 Å of both atoms' shortest: N–Cu 3.5 per nm² at 2.00 Å, B–Cu 1.7 per nm² at 2.44 Å", "structure": {"cell_A": [[5.273, 0.0, 0.0], [0.0, 10.991, 0.0], [0.0, 0.0, 46.08]], "symbols": "Se B Se B Se Cu Se Cu Se B Se B Se Cu Se Cu Se B Se B Se Cu Se Cu Se B Se B Se Cu Se Cu Se B Se B Se Cu Se Cu Se B Se B Se Cu Se Cu Se B Se B Se Cu Se Cu Se B Se B Se Cu Se Cu B N B N B N B N B N B N B N B N B N B N B N B N B N B N B N B N B N B N B N B N B N B N B N B N B N B N B N B N B N B N B N B N B N B N B N B N B N B N B N B N B N B N B N B N B N B N B N B N B N B N B N B N B N B N B N B N B N B N B N B N B N B N B N B N B N B N", "substrate_atoms": 64, "positions_from_the_learned_potential_A": [[3.92, 0.52, 6.97], [2.93, 1.99, 7.86], [3.73, 3.81, 7.67], [5.27, 10.91, 8.39], [1.24, 1.63, 8.79], [5.22, 3.47, 9.52], [1.57, 5.07, 10.14], [2.64, 1.29, 10.68], [3.95, 3.1, 11.49], [2.63, 4.66, 11.87], [1.08, 0.86, 12.44], [5.27, 2.55, 13.02], [1.32, 4.12, 13.38], [2.64, 0.44, 14.17], [4.2, 2.13, 14.75], [2.64, 3.82, 15.33], [1.32, 0.13, 16.12], [5.27, 1.7, 16.49], [1.08, 3.39, 17.06], [5.27, 5.08, 17.64], [3.96, 1.16, 18.01], [2.64, 2.97, 18.8], [4.19, 4.66, 19.42], [0.05, 0.88, 19.92], [1.31, 2.7, 20.73], [5.26, 4.23, 21.18], [3.68, 0.43, 21.55], [2.58, 2.06, 22.24], [3.95, 3.63, 22.74], [0.15, 0.25, 23.01], [1.85, 1.43, 23.99], [5.2, 2.68, 24.48], [1.28, 6.02, 6.97], [0.29, 7.49, 7.86], [1.09, 9.31, 7.67], [2.63, 5.41, 8.39], [3.87, 7.13, 8.79], [2.58, 8.97, 9.52], [4.2, 10.56, 10.14], [0.0, 6.79, 10.68], [1.32, 8.59, 11.49], [5.27, 10.15, 11.87], [3.71, 6.36, 12.44], [2.64, 8.05, 13.02], [3.96, 9.62, 13.38], [5.27, 5.93, 14.17], [1.56, 7.62, 14.75], [5.27, 9.31, 15.33], [3.96, 5.62, 16.12], [2.64, 7.2, 16.49], [3.71, 8.89, 17.06], [2.64, 10.58, 17.64], [1.32, 6.65, 18.01], [5.27, 8.46, 18.8], [1.55, 10.15, 19.35], [2.56, 6.31, 20.04], [3.94, 8.16, 20.68], [2.63, 9.7, 21.07], [1.0, 5.94, 21.81], [5.17, 7.72, 22.29], [1.3, 9.22, 22.61], [2.89, 5.69, 23.13], [4.13, 7.45, 23.97], [2.71, 9.26, 24.58], [1.53, 7.01, 38.9], [2.85, 6.36, 39.11], [2.85, 5.37, 37.91], [1.53, 4.48, 37.9], [1.53, 3.53, 36.57], [2.85, 6.29, 36.59], [2.85, 5.37, 35.32], [1.53, 4.46, 35.32], [1.53, 7.2, 34.05], [2.85, 6.29, 34.05], [2.85, 5.37, 32.78], [1.53, 4.46, 32.78], [1.53, 3.54, 31.5], [2.85, 6.29, 31.5], [2.85, 5.37, 30.23], [1.53, 4.46, 30.23], [1.53, 3.54, 29.0], [2.85, 6.3, 28.97], [2.85, 5.39, 27.67], [1.53, 4.5, 27.68], [1.54, 3.4, 26.69], [2.85, 6.34, 26.46], [1.53, 10.67, 38.9], [2.85, 10.03, 39.11], [2.85, 9.03, 37.91], [1.53, 8.15, 37.9], [1.53, 7.2, 36.57], [2.85, 9.95, 36.59], [2.85, 9.04, 35.32], [1.53, 8.12, 35.32], [1.53, 10.87, 34.05], [2.85, 9.95, 34.05], [2.85, 9.04, 32.78], [1.53, 8.12, 32.78], [1.53, 7.2, 31.5], [2.85, 9.95, 31.5], [2.85, 9.04, 30.23], [1.53, 8.12, 30.23], [1.53, 7.2, 28.99], [2.85, 9.95, 28.94], [2.85, 9.02, 27.65], [1.53, 8.15, 27.64], [1.53, 6.99, 26.65], [2.84, 10.03, 26.39], [1.53, 3.34, 38.9], [2.85, 2.7, 39.11], [2.85, 1.7, 37.91], [1.53, 0.82, 37.9], [1.53, 10.86, 36.57], [2.85, 2.62, 36.59], [2.85, 1.71, 35.32], [1.53, 0.79, 35.32], [1.53, 3.54, 34.05], [2.85, 2.62, 34.05], [2.85, 1.71, 32.78], [1.53, 0.79, 32.78], [1.53, 10.87, 31.5], [2.85, 2.62, 31.5], [2.85, 1.71, 30.23], [1.53, 0.79, 30.23], [1.53, 10.86, 28.99], [2.85, 2.62, 28.97], [2.84, 1.73, 27.66], [1.53, 0.83, 27.64], [1.51, 10.71, 26.64], [2.84, 2.75, 26.48], [4.17, 7.01, 38.9], [0.21, 6.36, 39.11], [0.21, 5.37, 37.91], [4.17, 4.48, 37.9], [4.17, 3.53, 36.57], [0.21, 6.29, 36.59], [0.21, 5.37, 35.32], [4.17, 4.46, 35.32], [4.17, 7.2, 34.05], [0.21, 6.29, 34.05], [0.21, 5.37, 32.78], [4.17, 4.46, 32.78], [4.17, 3.54, 31.5], [0.21, 6.29, 31.5], [0.21, 5.37, 30.23], [4.17, 4.46, 30.23], [4.16, 3.54, 28.99], [0.21, 6.3, 28.98], [0.21, 5.39, 27.68], [4.16, 4.5, 27.68], [4.14, 3.41, 26.68], [0.23, 6.33, 26.47], [4.17, 10.67, 38.9], [0.21, 10.03, 39.11], [0.21, 9.03, 37.91], [4.17, 8.15, 37.9], [4.17, 7.2, 36.57], [0.21, 9.95, 36.59], [0.21, 9.04, 35.32], [4.17, 8.12, 35.32], [4.17, 10.87, 34.05], [0.21, 9.95, 34.05], [0.21, 9.04, 32.78], [4.17, 8.12, 32.78], [4.17, 7.2, 31.5], [0.21, 9.95, 31.5], [0.21, 9.04, 30.23], [4.17, 8.12, 30.23], [4.17, 7.21, 28.98], [0.21, 9.95, 28.95], [0.21, 9.03, 27.64], [4.17, 8.15, 27.63], [4.18, 7.01, 26.59], [0.21, 10.05, 26.42], [4.17, 3.34, 38.9], [0.21, 2.7, 39.11], [0.21, 1.7, 37.91], [4.17, 0.82, 37.9], [4.17, 10.86, 36.57], [0.21, 2.62, 36.59], [0.21, 1.71, 35.32], [4.17, 0.79, 35.32], [4.17, 3.54, 34.05], [0.21, 2.62, 34.05], [0.21, 1.71, 32.78], [4.17, 0.79, 32.78], [4.17, 10.87, 31.5], [0.21, 2.62, 31.5], [0.21, 1.71, 30.23], [4.17, 0.79, 30.23], [4.17, 10.86, 28.99], [0.21, 2.62, 28.96], [0.2, 1.71, 27.66], [4.16, 0.83, 27.63], [4.18, 10.7, 26.64], [0.2, 2.74, 26.45]], "relaxed_positions_A": [[3.92, 0.52, 6.97], [2.93, 1.99, 7.86], [3.73, 3.81, 7.67], [5.27, 10.91, 8.39], [1.24, 1.63, 8.79], [5.22, 3.47, 9.52], [1.57, 5.07, 10.14], [2.64, 1.29, 10.68], [3.95, 3.1, 11.49], [2.63, 4.66, 11.87], [1.08, 0.86, 12.44], [5.27, 2.55, 13.02], [1.32, 4.12, 13.38], [2.64, 0.44, 14.17], [4.2, 2.13, 14.75], [2.64, 3.82, 15.33], [1.32, 0.13, 16.12], [5.27, 1.7, 16.49], [1.08, 3.39, 17.06], [5.27, 5.08, 17.64], [3.96, 1.16, 18.01], [2.64, 2.97, 18.8], [4.18, 4.67, 19.41], [0.03, 0.85, 19.93], [1.3, 2.69, 20.71], [5.26, 4.22, 21.16], [3.68, 0.41, 21.57], [2.56, 2.05, 22.2], [3.93, 3.63, 22.69], [0.1, 0.21, 23.04], [1.81, 1.47, 23.95], [5.2, 2.75, 24.42], [1.28, 6.02, 6.97], [0.29, 7.49, 7.86], [1.09, 9.31, 7.67], [2.63, 5.41, 8.39], [3.87, 7.13, 8.79], [2.58, 8.97, 9.52], [4.2, 10.56, 10.14], [0.0, 6.79, 10.68], [1.32, 8.59, 11.49], [5.27, 10.15, 11.87], [3.71, 6.36, 12.44], [2.64, 8.05, 13.02], [3.96, 9.62, 13.38], [5.27, 5.93, 14.17], [1.56, 7.62, 14.75], [5.27, 9.31, 15.33], [3.96, 5.62, 16.12], [2.64, 7.2, 16.49], [3.71, 8.89, 17.06], [2.64, 10.58, 17.64], [1.32, 6.65, 18.01], [5.27, 8.46, 18.8], [1.54, 10.14, 19.35], [2.55, 6.31, 20.04], [3.94, 8.13, 20.71], [2.62, 9.69, 21.07], [1.01, 5.92, 21.81], [5.2, 7.68, 22.3], [1.29, 9.21, 22.6], [2.85, 5.65, 23.21], [4.11, 7.45, 24.01], [2.77, 9.3, 24.47], [1.63, 7.01, 38.81], [2.95, 6.37, 39.02], [2.95, 5.37, 37.83], [1.63, 4.49, 37.81], [1.63, 3.54, 36.48], [2.95, 6.29, 36.5], [2.95, 5.38, 35.24], [1.63, 4.46, 35.24], [1.63, 7.21, 33.96], [2.95, 6.29, 33.96], [2.95, 5.38, 32.69], [1.63, 4.46, 32.69], [1.63, 3.54, 31.42], [2.95, 6.29, 31.42], [2.95, 5.38, 30.14], [1.63, 4.46, 30.14], [1.64, 3.54, 28.9], [2.95, 6.29, 28.88], [2.96, 5.38, 27.57], [1.64, 4.48, 27.61], [1.65, 3.4, 26.59], [2.95, 6.3, 26.36], [1.63, 10.68, 38.81], [2.95, 10.03, 39.02], [2.95, 9.04, 37.83], [1.63, 8.15, 37.81], [1.63, 7.2, 36.48], [2.95, 9.95, 36.5], [2.95, 9.04, 35.24], [1.63, 8.12, 35.24], [1.63, 10.87, 33.96], [2.95, 9.96, 33.96], [2.95, 9.04, 32.69], [1.63, 8.12, 32.69], [1.63, 7.21, 31.42], [2.95, 9.96, 31.42], [2.95, 9.04, 30.14], [1.63, 8.12, 30.14], [1.63, 7.2, 28.88], [2.95, 9.94, 28.86], [2.96, 9.0, 27.54], [1.64, 8.13, 27.54], [1.65, 6.96, 26.53], [2.94, 10.04, 26.32], [1.63, 3.35, 38.81], [2.95, 2.7, 39.02], [2.95, 1.71, 37.83], [1.63, 0.82, 37.81], [1.63, 10.87, 36.48], [2.95, 2.63, 36.5], [2.95, 1.71, 35.24], [1.63, 0.8, 35.24], [1.63, 3.54, 33.96], [2.95, 2.63, 33.96], [2.95, 1.71, 32.69], [1.63, 0.8, 32.69], [1.63, 10.87, 31.42], [2.95, 2.63, 31.42], [2.95, 1.71, 30.14], [1.63, 0.8, 30.14], [1.63, 10.86, 28.88], [2.95, 2.62, 28.89], [2.95, 1.72, 27.56], [1.63, 0.82, 27.56], [1.61, 10.72, 26.53], [2.94, 2.73, 26.41], [4.27, 7.01, 38.81], [0.32, 6.37, 39.02], [0.32, 5.37, 37.83], [4.27, 4.49, 37.81], [4.27, 3.54, 36.48], [0.32, 6.29, 36.5], [0.32, 5.38, 35.24], [4.27, 4.46, 35.24], [4.27, 7.21, 33.96], [0.32, 6.29, 33.96], [0.32, 5.38, 32.69], [4.27, 4.46, 32.69], [4.27, 3.54, 31.42], [0.32, 6.29, 31.42], [0.32, 5.38, 30.14], [4.27, 4.46, 30.14], [4.27, 3.54, 28.89], [0.32, 6.29, 28.89], [0.32, 5.38, 27.57], [4.27, 4.5, 27.6], [4.25, 3.42, 26.56], [0.36, 6.29, 26.37], [4.27, 10.68, 38.81], [0.32, 10.03, 39.02], [0.32, 9.04, 37.83], [4.27, 8.15, 37.81], [4.27, 7.2, 36.48], [0.32, 9.95, 36.5], [0.32, 9.04, 35.24], [4.27, 8.12, 35.24], [4.27, 10.87, 33.96], [0.32, 9.96, 33.96], [0.32, 9.04, 32.69], [4.27, 8.12, 32.69], [4.27, 7.21, 31.42], [0.32, 9.96, 31.42], [0.32, 9.04, 30.14], [4.27, 8.12, 30.14], [4.27, 7.2, 28.86], [0.32, 9.95, 28.87], [0.31, 9.01, 27.52], [4.28, 8.13, 27.52], [4.3, 7.0, 26.37], [0.31, 10.04, 26.34], [4.27, 3.35, 38.81], [0.32, 2.7, 39.02], [0.32, 1.71, 37.83], [4.27, 0.82, 37.81], [4.27, 10.87, 36.48], [0.32, 2.63, 36.5], [0.32, 1.71, 35.24], [4.27, 0.8, 35.24], [4.27, 3.54, 33.96], [0.32, 2.63, 33.96], [0.32, 1.71, 32.69], [4.27, 0.8, 32.69], [4.27, 10.87, 31.42], [0.32, 2.63, 31.42], [0.32, 1.71, 30.14], [4.27, 0.8, 30.14], [4.27, 10.86, 28.89], [0.31, 2.62, 28.88], [0.3, 1.7, 27.56], [4.26, 0.82, 27.56], [4.28, 10.7, 26.54], [0.3, 2.73, 26.39]], "largest_force_eV_per_A": 0.054}, "run_times": ["structure search with the learned potential PET-MAD and D3 (196 atoms): 748 s on 16 vCPUs (AMD EPYC).", "r²SCAN+rVV10 potentials and edges of a bulk crystal in our DFT code, 2 runs (2 to 8 atoms): 5 to 9 s each on 16 vCPUs (AMD EPYC).", "HSE06 band edges of a bulk crystal in our DFT code, 2 runs (2 to 8 atoms): 6 to 15 s each on 16 vCPUs (AMD EPYC).", "r²SCAN+rVV10 relaxation of a slab in our DFT code, 6 runs (64 to 196 atoms): 84 to 1,127 s each on 16 vCPUs (AMD EPYC, Intel Xeon).", "r²SCAN+rVV10 single point of a slab in our DFT code, 5 runs (64 to 196 atoms): 19 to 152 s each on 16 vCPUs (AMD EPYC, Intel Xeon)."]}